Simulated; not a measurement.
{"reaction": "MoI4 + AlCl3 → MoClI3 + AlCl2I", "what": "Exchange of ligands in the gas: I on Mo changes places with Cl on the Al of AlCl3.", "about": "One reaction of two uncharged molecules in the gas. The first is a precursor for atomic layer or chemical vapour deposition, a fragment of one or the product of its earlier exchanges, and the other a co-reactant, etchant, by-product or radical that it may meet. Such reactions run where doses overlap, and are only analogues of those on a surface. The reaction was listed by rule, so the same pair may react faster in another way, and its molecules may never have been made. Each is taken as a monomer, though some, such as BH3 and many of Al's, dimerise. Formulas show which atoms are joined, and no multiple bonds.", "method": {"program": "PySCF 2.15.1, in Gaussian basis sets with density fitting. Elements beyond Kr have scalar-relativistic core potentials, and lighter ones no relativity.", "search": "The learned potential OrbMol-v2 searched each molecule's shapes, conformers and spins. It sought the path from random guesses with the bonds half made, and by drawing the free molecules together, and followed each saddle down on both sides. Isomers of one complex are taken to interconvert freely.", "structures": "The lowest few forms of each molecule and the lowest path's saddles were relaxed in ωB97X-D3(BJ), in def2-TZVP with def2-SVP on C and H. So were that path's intermediates, and the reactants' complex and the deepest one where the potential binds them by over 34 kJ/mol, in one whole spin. That functional also gave the harmonic vibrations (by finite differences), the dipoles, the Mayer bond orders and the Hirshfeld charges, whose free atoms are spherical, spin-restricted Hartree–Fock ones.", "energies": "Single points on those structures in def2-TZVPD, with no counterpoise correction. ωB97M-V is the main method, and each molecule has the spin that is lowest in it. Open shells are unrestricted, and so is a singlet saddle, pair's complex or molecule with a partly filled d shell, where ωB97X-D3(BJ) finds that lower. Those states were tested for stability only in that functional, from which the others start. The d⁰ molecules of Cr, Ru and Os were tested too, unless a doubt says otherwise, but are taken as open shells only where all four functionals prefer that by 8 kJ/mol or more, since exact exchange favours it. Other singlet molecules are restricted and untested. r²SCAN has no exact exchange, and usually puts barriers too low. Spin–orbit coupling is left out, but for the levels of free O, OH and halogen atoms, which are from separate first-order PBE0 runs in our DFT code.", "CCSD(T)": "On restricted Hartree–Fock orbitals with a frozen core, in def2-TZVPP, plus MP2's change on going to def2-QZVPP. It isn't extrapolated to a complete basis. Transition metals' outer s and p shells, and the d shells of Ga to Br and In to I, are correlated in these valence bases with no counterpoise correction, which overbinds their saddles and complexes (by up to 26 kJ/mol, or 39%, in a few tests in MP2).", "thermal_terms": "Ideal gases at 1 bar, of rigid rotors with unscaled harmonic vibrations, each in one conformer. The entropy of modes under about 100 cm⁻¹ is damped by Grimme's formula. All the methods share these terms.", "rates": "Transition-state theory from the free reactants over each saddle, with Eckart's tunnelling. That is in series with their meeting, as hard spheres 5 Å across, and with the products' parting, by detailed balance with such a meeting (or for a single product, with its falling apart at kT/h). They're forward rates, in the limit of high pressure, with any complex in a steady state. An error of 10 kJ/mol changes one eightfold at 300 °C. The shared entropies' error can be tenfold too, and isn't in the spread."}, "known_errors": ["Against measurements on small molecules, ωB97M-V missed three of our five marks. Its reaction enthalpies are off by 7 kJ/mol on average (8%) in 27 cases with no transition metal, which passed, and by 20 (24%) in 14 with one, which missed. Its 16 rates of abstraction are off threefold on average, which passed. Its 12 other rates are off twentyfold, and their changes between like cases by 106%, which missed. The worst are its only two of transition metals: Ti(NMe2)4 with NH3 is ten million times too slow, for no known reason, and Fe(CO)4 with H2, which changes spin, 20,000 times too fast. Its 20 activation energies are off by 7 kJ/mol (42%), which missed. In that order CCSD(T), which lacks that Ti case, is off by 6%, 16%, elevenfold, eightfold and 21%. Four more cases have no calculated rate. Nearly all the rates are of silanes and germanes, and none is of Mo, W, Ru, Rh or Ir, nor of an exchange between centres, a silylation, an addition to an oxo or a transfer of O.", "In 47 random cases with a rate, most of them small, a separate search from other random starts gave one over ten times higher in 1 (2%), by 300,000 times, and over ten times lower in 2.", "DFT refines only the potential's lowest saddle for a stage, unless that fails. "], "molecules": {"MoI4": {"spin": "triplet", "other_spins_over_it_kJ_mol": {"singlet, as one determinant that mixes spins (⟨S²⟩ is 1.01 in ωB97M-V), so the pure spin's gap can be twice this": {"ωB97M-V": 33.4, "PW6B95-D3(BJ)": 30.6, "PBE0-D3(BJ)": 33.5, "r²SCAN-D4": 39.8}}, "reacting_bonds": ["Mo–I 2.53 Å, order 1.28"], "charges_e": ["Mo +0.34"], "dipole_D": 0.0, "symmetry_number": 12}, "AlCl3": {"spin": "singlet", "reacting_bonds": ["Al–Cl 2.07 Å, order 1.27"], "charges_e": ["Al +0.54"], "dipole_D": 0.0, "symmetry_number": 6}, "MoClI3": {"spin": "triplet", "other_spins_over_it_kJ_mol": {"singlet, as one determinant that mixes spins (⟨S²⟩ is 1.01 in ωB97M-V), so the pure spin's gap can be twice this": {"ωB97M-V": 33.5, "PW6B95-D3(BJ)": 30.8, "PBE0-D3(BJ)": 33.7, "r²SCAN-D4": 40.0}}, "reacting_bonds": ["Mo–Cl 2.22 Å, order 1.13"], "charges_e": ["Mo +0.41"], "dipole_D": 0.52, "symmetry_number": 3}, "AlCl2I": {"spin": "singlet", "reacting_bonds": ["Al–I 2.42 Å, order 1.29"], "charges_e": ["Al +0.47"], "dipole_D": 0.6, "symmetry_number": 2}}, "reaction_enthalpy_at_298_K_kJ_mol": {"ωB97M-V": 17.0, "PW6B95-D3(BJ)": 22.2, "PBE0-D3(BJ)": 19.0, "r²SCAN-D4": 19.6, "CCSD(T)": 27.8, "range": "10.8 kJ/mol, 51% of their mean size", "signs": "agree"}, "of_which_zero_point_kJ_mol": -0.1, "reaction_entropy_at_298_K_J_mol_K": 26.4, "ωB97M-V_reaction_free_energy_at_1_bar_kJ_mol": {"100 °C": 7.1, "200 °C": 4.3, "300 °C": 1.6, "400 °C": -1.2}, "paths": [{"whole_spin": "triplet", "tries": 64, "path": "The lowest found. A lower one may exist.", "stages": [{"no_barrier": "On the potential the free reactants can fall together into an intermediate with both the old and the new bonds with no barrier. ωB97X-D3(BJ) single points at 16 places on that approach, from -14 to -110 kJ/mol over those molecules in their lowest spins, show none over 4 kJ/mol, though one between two of them wouldn't show, and that functional and basis tend to bind more than ωB97M-V does."}, {"no_barrier": "On the potential the free products can fall together into an intermediate with both the old and the new bonds with no barrier. ωB97X-D3(BJ) single points at 18 places on that approach, from -16 to -126 kJ/mol over those molecules in their lowest spins, show none over 4 kJ/mol, though one between two of them wouldn't show, and that functional and basis tend to bind more than ωB97M-V does."}], "lowest_complexes_found": [{"what": "an intermediate with both the old and the new bonds", "enthalpy_over_the_free_reactants_at_298_K_kJ_mol": {"ωB97M-V": -68.0, "PW6B95-D3(BJ)": -75.0, "PBE0-D3(BJ)": -73.9, "r²SCAN-D4": -54.9, "range": "20.1 kJ/mol, 30% of their mean size", "signs": "agree"}, "entropy_at_298_K_J_mol_K": -158.3, "parting": ["Mo–I 2.65 Å, order 0.88", "Al–Cl 2.18 Å, order 0.83"], "forming": ["Mo–Cl 2.58 Å, order 0.50", "Al–I 2.61 Å, order 0.62"], "charge_on_the_first_reactants_atoms_e": 0.18, "spin_on_them": 1.94}]}], "rates": {"no_saddle": "The methods enter only by the reaction's free energy, so their agreement says nothing of the rate's error.", "°C": [100, 200, 300, 400], "log10_rate_constant_cm3_per_molecule_and_s": {"ωB97M-V": [-10.8, -10.3, -10.0, -9.8], "PW6B95-D3(BJ)": [-11.5, -10.8, -10.4, -10.1], "PBE0-D3(BJ)": [-11.0, -10.5, -10.1, -9.9], "r²SCAN-D4": [-11.1, -10.5, -10.2, -10.0], "CCSD(T)": [-12.3, -11.4, -10.8, -10.4], "range": [1.5, 1.1, 0.8, 0.6]}, "ωB97M-V_log10_chance_per_collision": [-1.1, -0.7, -0.4, -0.3], "ωB97M-V_limited_at_300_°C_by": "the products' parting, so this is only a ceiling, and the need to line up can make the real rate far lower"}, "run_times": ["search over shapes, conformers and spins, with the learned potential OrbMol-v2, 4 runs (4 to 5 atoms): 13 to 23 s each on 4 vCPUs (AMD EPYC, Intel Xeon).", "ωB97X-D3(BJ) relaxations and vibrations, and single points in four functionals, in PySCF, 2 runs (5 atoms): 3,491 to 7,653 s each on 16 vCPUs (AMD EPYC).", "ωB97X-D3(BJ) relaxations and vibrations, and single points in four functionals, in PySCF (4 atoms): 68 s on 4 vCPUs (AMD EPYC).", "ωB97X-D3(BJ) relaxations and vibrations, and single points in four functionals, in PySCF (4 atoms): 58 s on 8 vCPUs (AMD EPYC).", "search for a reaction's path, with the learned potential OrbMol-v2 (9 atoms): 182 s on 16 vCPUs (AMD EPYC).", "ωB97X-D3(BJ) single points along a path, in PySCF, 2 runs (9 atoms): 2,584 to 4,516 s each on 16 vCPUs (AMD EPYC).", "ωB97X-D3(BJ) relaxation of a complex, its vibrations, and single points in four functionals, in PySCF, 2 runs (9 atoms): 3,586 to 4,464 s each on 16 vCPUs (AMD EPYC).", "CCSD(T) in a triple-zeta basis, and MP2 in that and a quadruple-zeta one, in PySCF (5 atoms): 5,067 s on 32 vCPUs (AMD EPYC).", "CCSD(T) in a triple-zeta basis, and MP2 in that and a quadruple-zeta one, in PySCF (4 atoms): 81 s on 4 vCPUs (AMD EPYC).", "CCSD(T) in a triple-zeta basis, and MP2 in that and a quadruple-zeta one, in PySCF (5 atoms): 7,544 s on 16 vCPUs (AMD EPYC).", "CCSD(T) in a triple-zeta basis, and MP2 in that and a quadruple-zeta one, in PySCF (4 atoms): 86 s on 8 vCPUs (Intel Xeon)."]}